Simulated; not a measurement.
{"formula": "Ra3Ni2H12", "space_group": "P-3m1", "property": "Bader charges", "method": {"name": "r²SCAN, with Bader's analysis of the density", "program": "our DFT code", "known_error": "In our tests on over 100 crystals, our DFT code's and VASP's mean charges of an element differed by 0.01 e in the median, and by about 0.3 e at most, in perchlorates, where our DFT code's match a calculation with all the electrons."}, "notes": ["Sites are numbered by element in the order of the structure's list, and are given only where an element's atoms differ by 0.05 e or more.", "A Bader charge is not an oxidation state: in a salt it's usually smaller, and in an alloy it also counts how the atoms share the space.", "Our own script averages the atoms' charges, and gives any maximum of the density on a bond between two like atoms of a non-metal or metalloid to those atoms.", "Electrons between the atoms, as in an electride, count as an atom's unless the density has a maximum there.", "The values leave out spin–orbit coupling.", "The remaining notes are on the crystal's structure and ground state.", "Nearly all the compounds of Ra from which the hull is built are copies of like elements' compounds, so a missing competing phase is likelier than usual."], "caution": "The crystal's structure or ground state is in some doubt; see the notes after the results.", "values": {"mean_charges_e": {"Ra": 1.48, "Ni": 0.38, "H": -0.43}, "charges_of_unlike_sites_e": {"Ra1": 1.54, "Ra2": 1.44, "H1": -0.47, "H2": -0.4}, "mean_basin_volumes_Å3": {"Ra": 31.0, "Ni": 11.4, "H": 9.5}}, "structure": {"cell": {"a": 5.498, "c": 8.779}, "sites": [["Ra", "1a", 0, 0, 0], ["Ra", "2d", "1/3", "2/3", 0.3593], ["Ni", "2d", "1/3", "2/3", 0.7682], ["H", "6i", 0.1966, 0.8034, 0.6679], ["H", "6i", 0.4641, 0.5359, 0.8725]], "relaxed_in": "r²SCAN", "starting_structure": "a guess, made by putting other elements into another crystal's structure, with its cell estimated from like compounds, by learned potentials and a fit to DFT's volumes"}, "ground_state": {"method": "r²SCAN", "program": "our DFT code", "energy_above_hull_meV_per_atom": 35, "magnetic_order": "antiferromagnetic"}, "notes_on_the_results": {"notes": ["The remaining notes are on the crystal's structure and ground state.", "Only some starts reach its moments, and DFT often gives such a metal moments that the real one lacks, so this one's may not be real.", "The ground state's bands, in r²SCAN, touch or overlap only slightly, and that functional can close a real gap."]}, "run_times": {"this_property": ["Our DFT code, r²SCAN single point with Bader charges (34 atoms, 225 k-points, spin-polarised): 43 s on 16 vCPUs (Intel Xeon)."]}}